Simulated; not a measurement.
{"property": "how strain changes a point defect's energies", "host": "wurtzite GaN", "formula": "GaN", "defect": "Mn on a site of Ga paired with an interstitial Be", "symbol": "Mn_Ga–Be_i", "method": "Plane-wave PAW DFT, in a supercell of 300 sites with one k-point at Γ, Gaussian smearing of 0.01 eV and no symmetry, at 0 K and without vibrations, dispersion or spin–orbit coupling. Each charge starts from its own lowest site, structure and spin, which a search of many sites, rebonded shapes and random moves had found in r²SCAN and HSE06, without strain and with an older build. HSE06 relaxed the atoms to 0.005 eV/Å without strain, and to 0.01 at each strain of the series. DD-r²SCAN and r²SCAN each moved the atoms again, without strain. Each method has its own lattice and elastic constants, and its cutoff's middle is 510 eV in HSE06, 570 eV in DD-r²SCAN and 570 eV in r²SCAN. DD-r²SCAN is a dielectric-dependent global hybrid on r²SCAN, whose 18.4% of exact exchange is the inverse of r²SCAN's optical permittivity. G₀W₀ gives only the slope of the host's gap, on r²SCAN's orbitals and lattice and among 6×6×2 k-points, and warned that its gap or screening isn't converged. Each relaxed cell was searched for lower electronic states, with an open shell's net spin held. A strained one starts from the unstrained structure and magnetic order, so another form may come lower under strain. Dipoles come from the stress less the perfect supercell's, averaged over the defect's own symmetry. Charged formation energies have Kumagai and Oba's correction, with r²SCAN's static permittivity and its slope in the strain. Their dipoles take the band edge's own slope, in place of the program's estimated offset.", "known_error": "Against measurements, and as a share of their mean size, HSE06 missed the volumes of 12 dopants in Si, Ge, GaAs and diamond by 20% on average, the pressure shifts of 16 levels in Si, Ge, GaAs and InP by 19%, and the traceless dipoles of 6 defects in Si and diamond by 26%, with every clear sign right. Most of those levels' shifts are largely the band's own. No other host was checked, and so no oxide or nitride.", "definitions": "Strain and stress are positive in tension. The conventional cell's a lies along x and its b in the plane of x and y, and tensors are listed as xx, yy, zz, yz, xz and xy. The elastic dipole is minus the formation energy's slope in the strain, with the atoms' chemical potentials fixed. The relaxation volume is that energy's slope in the pressure, where 1 Å³ is 6.24 meV/GPa. It's the crystal's change of volume at a fixed number of sites. An atom's listed neighbours are only its nearest, and may leave out bonds that are over about a tenth longer. A charged defect's values depend on where its electrons go, and have the Fermi level tied to the valence band's top unless they name the conduction band. Where a strain splits either edge, dipoles and slopes take its mean, while the series takes the highest valence state and the lowest conduction one. Under biaxial strain the crystal is a film on the named plane with a free face, and under uniaxial stress a bar along the named direction with free sides, both by linear elasticity. Slopes are for the printed orientation under each equivalent plane or direction. The series takes at each sign the one that lowers the energy most, as if the defect could turn. Each charge is oriented and turned by itself, so the difference of two charges' printed slopes needn't be a level's. The values hold only for the printed form and its copies under the host's symmetry. Any form on an unlike site or along an unlike bond (basal instead of along c, or the reverse) wasn't strained, though it can lie close in energy and have slopes of the other sign.", "notes": ["At the charge +3: In the search this pair lay above its separated parts at every Fermi level, so it isn't bound, and would last only while they can't move."], "host_crystal": {"space_group": "P6_3mc", "a_b_c_Å": {"HSE06": [3.185, 3.185, 5.178], "DD-r²SCAN": [3.171, 3.171, 5.157], "r²SCAN": [3.184, 3.184, 5.184]}, "volume_per_atom_Å3": {"HSE06": 11.37, "DD-r²SCAN": 11.23, "r²SCAN": 11.38}, "bulk_modulus_GPa": {"HSE06": 199, "DD-r²SCAN": 209, "r²SCAN": 196}, "elastic_constants_in_HSE06_GPa": {"C11": 368, "C12": 134, "C13": 96, "C33": 402, "C44": 101, "C66": 117}, "band_gap_eV": {"HSE06": 3.22, "DD-r²SCAN": 3.81, "r²SCAN": 2.37}, "gap_under_pressure_meV_per_GPa": {"HSE06": 38.6, "DD-r²SCAN": 37.6, "r²SCAN": 35.7, "G₀W₀": 46.2}, "dipole_to_add_per_unit_charge_for_the_conduction_band_in_HSE06_eV": [5.9, 5.9, 11.2, 0.0, 0.0, 0.0]}, "states": [{"charge": 3, "net_spin_μB": 3, "structure_in_HSE06": {"point_group_within_0.04_Å": "m", "in_words": "One Be lies between the sites, with 3 N at 1.67 Å and 3 Ga at 2.25 to 2.27 Å. One Mn has 3 N at 1.86 Å and 1 N at 2.15 Å, and lies on a site of Ga, which in the perfect crystal has 4 neighbours at a mean 1.95 Å. The largest moments, in μB, are 3.09 on Mn.", "nearest_atoms_Å": ["Be 1.60 0.93 -0.44", "Mn -1.60 -0.93 0.43", "N 0.17 0.10 -0.21", "N 3.03 0.08 -0.20", "N 1.58 2.58 -0.20", "N -1.64 -2.69 -0.13", "N -3.15 -0.07 -0.13", "N -1.62 -0.94 2.30", "Ga 3.34 1.93 0.59", "Ga 1.59 -1.10 0.58", "Ga -0.16 1.93 0.58"]}, "Bader_charges_and_volumes_in_HSE06": "Be +1.69 e and 1.6 Å³; Mn +1.64 e and 9.2 Å³; the perfect host's Ga +1.69 e and 9.1 Å³; the perfect host's N -1.69 e and 13.7 Å³", "elastic_dipole_eV": {"HSE06": [13.5, 10.6, 6.0, -0.9, -1.5, 2.5], "DD-r²SCAN": [14.5, 11.4, 6.4, -0.9, -1.5, 2.7], "r²SCAN": [14.4, 11.6, 6.4, -0.8, -1.4, 2.4]}, "relaxation_volume_Å3": {"HSE06": 8.1, "DD-r²SCAN": 8.2, "r²SCAN": 8.8}, "relaxation_volume_with_the_Fermi_level_at_the_conduction_band_Å3": {"HSE06": 26.7, "DD-r²SCAN": 26.3, "r²SCAN": 26.0}, "slopes_of_the_formation_energy": {"meV_per_%_of_biaxial_strain": {"(0 0 1)": {"HSE06": -212, "DD-r²SCAN": -229, "r²SCAN": -230}}, "meV_per_%_of_strain_under_uniaxial_stress": {"[1 0 0], [1 1 0]": {"HSE06": -92, "DD-r²SCAN": -97, "r²SCAN": -96}, "[0 1 0]": {"HSE06": -33, "DD-r²SCAN": -36, "r²SCAN": -41}}}}, {"charge": 2, "net_spin_μB": 4, "structure_in_HSE06": {"point_group_within_0.04_Å": "m", "in_words": "One Be lies between the sites, with 3 N at 1.64 to 1.67 Å and 3 Ga at 2.24 to 2.27 Å. One Mn has 3 N at 1.93 to 1.96 Å and 1 N at 2.23 Å, and lies on a site of Ga, which in the perfect crystal has 4 neighbours at a mean 1.95 Å. The largest moments, in μB, are 3.74 on Mn.", "nearest_atoms_Å": ["Be 1.63 0.94 -0.43", "Mn -1.63 -0.94 0.43", "N 0.22 0.12 -0.23", "N 3.05 0.09 -0.19", "N 1.60 2.60 -0.19", "N -1.63 -0.94 2.35", "N -1.57 -2.81 -0.14", "N -3.22 0.04 -0.14", "Ga 3.35 1.94 0.60", "Ga 1.58 -1.10 0.57", "Ga -0.16 1.91 0.57"]}, "Bader_charges_and_volumes_in_HSE06": "Be +1.69 e and 1.6 Å³; Mn +1.56 e and 10.0 Å³", "elastic_dipole_eV": {"HSE06": [12.5, 12.6, 6.2, -1.0, -1.8, -0.1], "DD-r²SCAN": [13.5, 13.5, 6.6, -1.0, -1.8, 0.0], "r²SCAN": [13.1, 13.2, 6.5, -1.0, -1.7, -0.1]}, "relaxation_volume_Å3": {"HSE06": 8.4, "DD-r²SCAN": 8.6, "r²SCAN": 8.9}, "relaxation_volume_with_the_Fermi_level_at_the_conduction_band_Å3": {"HSE06": 20.8, "DD-r²SCAN": 20.6, "r²SCAN": 20.4}, "slopes_of_the_formation_energy": {"meV_per_%_of_biaxial_strain": {"(0 0 1)": {"HSE06": -221, "DD-r²SCAN": -238, "r²SCAN": -232}}, "meV_per_%_of_strain_under_uniaxial_stress": {"[1 0 0], [1 1 0]": {"HSE06": -74, "DD-r²SCAN": -80, "r²SCAN": -78}, "[0 1 0]": {"HSE06": -77, "DD-r²SCAN": -81, "r²SCAN": -80}}}}, {"charge": 1, "net_spin_μB": 5, "structure_in_HSE06": {"point_group_within_0.04_Å": "m", "in_words": "One Mn has 2 N at 1.97 to 1.99 Å, 2 N at 2.18 Å and 1 Be at 2.28 Å, and lies 0.33 Å from a site of Ga, which in the perfect crystal has 4 neighbours at a mean 1.95 Å. One Be lies between the sites, with 3 N at 1.66 to 1.72 Å, 2 Ga at 2.26 Å and 1 Mn at 2.28 Å. The largest moments, in μB, are 4.35 on Mn.", "nearest_atoms_Å": ["Mn 0.89 -0.51 0.50", "Be -0.89 0.51 -0.49", "N 0.48 1.45 -0.36", "N -1.01 -1.14 -0.36", "N -2.38 1.37 -0.33", "N 2.42 -1.40 -0.39", "N 0.65 -0.38 2.47", "Ga -0.93 2.58 0.43", "Ga -2.70 -0.48 0.43"]}, "Bader_charges_and_volumes_in_HSE06": "Mn +1.29 e and 10.9 Å³; Be +1.69 e and 1.6 Å³", "elastic_dipole_eV": {"HSE06": [10.0, 8.7, 13.9, 0.2, -0.3, -1.1], "DD-r²SCAN": [10.8, 9.5, 14.6, 0.2, -0.3, -1.2], "r²SCAN": [10.0, 9.0, 13.8, 0.2, -0.3, -0.9]}, "relaxation_volume_Å3": {"HSE06": 8.8, "DD-r²SCAN": 8.9, "r²SCAN": 8.9}, "relaxation_volume_with_the_Fermi_level_at_the_conduction_band_Å3": {"HSE06": 15.0, "DD-r²SCAN": 15.0, "r²SCAN": 14.6}, "slopes_of_the_formation_energy": {"meV_per_%_of_biaxial_strain": {"(0 0 1)": {"HSE06": -121, "DD-r²SCAN": -131, "r²SCAN": -125}}, "meV_per_%_of_strain_under_uniaxial_stress": {"[1 0 0], [0 1 0]": {"HSE06": -49, "DD-r²SCAN": -53, "r²SCAN": -49}, "[1 1 0]": {"HSE06": -24, "DD-r²SCAN": -26, "r²SCAN": -28}}}}], "levels": [{"transition": "(+3/+2)", "notes": ["In r²SCAN it lies outside the gap."], "above_the_valence_band_eV": {"HSE06": 0.06, "DD-r²SCAN": 0.23, "r²SCAN": -0.01}, "growth_of_its_distance_from_the_valence_band_meV_per_GPa": {"HSE06": 2, "DD-r²SCAN": 2, "r²SCAN": 1}, "growth_of_its_distance_from_the_conduction_band_meV_per_GPa": {"HSE06": 37, "DD-r²SCAN": 36, "r²SCAN": 35}}, {"transition": "(+2/+1)", "above_the_valence_band_eV": {"HSE06": 0.75, "DD-r²SCAN": 0.93, "r²SCAN": 0.53}, "growth_of_its_distance_from_the_valence_band_meV_per_GPa": {"HSE06": 2, "DD-r²SCAN": 2, "r²SCAN": 0}, "growth_of_its_distance_from_the_conduction_band_meV_per_GPa": {"HSE06": 36, "DD-r²SCAN": 35, "r²SCAN": 36}}], "agreement_of_the_methods": "Each of the defect's volumes and slopes has 3 methods. Of the 17 that aren't close to zero, they agree on every sign, and their range is a median 6% of the largest size.", "series_in_HSE06": {"hydrostatic_pressure": {"volume_change_%": [-1.5, 0.0, 1.5], "pressure_GPa": [3.09, 0.0, -2.88], "band_gap_eV": [3.341, 3.225, 3.11], "charge_+3": {"change_in_formation_energy_meV": [149, 0, -148], "the_same_at_the_conduction_band_meV": [497, 0, -493], "mean_distance_from_Be_to_its_3_nearest_N_Å": [1.666, 1.671, 1.675], "mean_distance_from_Mn_to_its_3_nearest_N_Å": [1.851, 1.858, 1.865]}, "charge_+2": {"change_in_formation_energy_meV": [157, 0, -154], "the_same_at_the_conduction_band_meV": [389, 0, -384], "mean_distance_from_Be_to_its_3_nearest_N_Å": [1.659, 1.663, 1.668], "mean_distance_from_Mn_to_its_3_nearest_N_Å": [1.936, 1.945, 1.953]}, "charge_+1": {"change_in_formation_energy_meV": [165, 0, -162], "the_same_at_the_conduction_band_meV": [281, 0, -277], "mean_distance_from_Mn_to_its_4_nearest_N_Å": [2.069, 2.08, 2.09], "mean_distance_from_Be_to_its_3_nearest_N_Å": [1.678, 1.684, 1.69]}, "(+3/+2)_above_the_valence_band_eV": [0.064, 0.056, 0.05], "(+2/+1)_above_the_valence_band_eV": [0.757]}, "biaxial_strain_on_(0 0 1)": {"strain_%": [-2.0, -1.0, 0.0, 1.0, 2.0], "stress_GPa": [-9.77, -4.71, 0.0, 4.37, 8.4], "volume_change_per_unit_strain": 1.52, "band_gap_eV": [3.321, 3.282, 3.225, 3.094, 2.944], "rise_of_the_valence_top_beyond_its_mean_slope_meV": [15, 4, 0, 62, 137], "charge_+3": {"change_in_formation_energy_meV": [443, 218, 0, -35, -46], "the_same_at_the_conduction_band_meV": [731, 389, 0, -428, -889], "mean_distance_from_Be_to_its_3_nearest_N_Å": [1.654, 1.663, 1.671, 1.678, 1.685], "mean_distance_from_Mn_to_its_3_nearest_N_Å": [1.843, 1.85, 1.858, 1.865, 1.873]}, "charge_+2": {"change_in_formation_energy_meV": [453, 225, 0, -103, -191], "the_same_at_the_conduction_band_meV": [645, 339, 0, -365, -753], "mean_distance_from_Be_to_its_3_nearest_N_Å": [1.647, 1.655, 1.663, 1.671, 1.677], "mean_distance_from_Mn_to_its_3_nearest_N_Å": [1.928, 1.936, 1.945, 1.953, 1.961]}, "charge_+1": {"change_in_formation_energy_meV": [239, 120, 0, -64, -123], "the_same_at_the_conduction_band_meV": [335, 177, 0, -195, -404], "mean_distance_from_Mn_to_its_4_nearest_N_Å": [2.06, 2.07, 2.08, 2.09, 2.1], "mean_distance_from_Be_to_its_3_nearest_N_Å": [1.662, 1.673, 1.684, 1.694, 1.704]}, "(+3/+2)_above_the_valence_band_eV": [0.066, 0.063, 0.056, -0.012, -0.089], "notes": ["At +1% and +2%, (+3/+2) lies in the valence band, so the charge +3 isn't stable in the gap there, though the supercell holds it."]}, "uniaxial_stress_along_[1 0 0]_unless_another_is_named": {"strain_%": [-1.0, 0.0, 1.0], "stress_GPa": [-3.15, 0.0, 3.02], "volume_change_per_unit_strain": 0.52, "band_gap_eV": [3.206, 3.225, 3.166], "rise_of_the_valence_top_beyond_its_mean_slope_meV": [39, 0, 36], "charge_+3": {"direction": ["[0 1 0]", null, "[1 0 0]"], "change_in_formation_energy_meV": [148, 0, 12], "the_same_at_the_conduction_band_meV": [91, 0, -165], "mean_distance_from_Be_to_its_3_nearest_N_Å": [1.668, 1.671, 1.673], "mean_distance_from_Mn_to_its_3_nearest_N_Å": [1.854, 1.858, 1.86]}, "charge_+2": {"direction": ["[1 0 0]", null, "[0 1 0]"], "change_in_formation_energy_meV": [150, 0, -8], "the_same_at_the_conduction_band_meV": [112, 0, -126], "mean_distance_from_Be_to_its_3_nearest_N_Å": [1.661, 1.663, 1.667], "mean_distance_from_Mn_to_its_3_nearest_N_Å": [1.942, 1.945, 1.948]}, "charge_+1": {"direction": ["[1 1 0]", null, "[1 0 0]"], "change_in_formation_energy_meV": [62, 0, -16], "the_same_at_the_conduction_band_meV": [43, 0, -75], "mean_distance_from_Mn_to_its_4_nearest_N_Å": [2.078, 2.08, 2.084], "mean_distance_from_Be_to_its_3_nearest_N_Å": [1.68, 1.684, 1.687]}, "(+3/+2)_above_the_valence_band_eV": [0.059, 0.056, 0.037]}}, "run_times": ["HSE06 relaxation and search for lower states of the perfect supercell, in the DFT code (300 atoms): 44 s on one H100.", "HSE06 relaxation and search for lower states, in the DFT code, 3 runs (301 atoms): 49 to 84 s each on one H100.", "HSE06 relaxations and searches for lower states under strain of the perfect supercell, in the DFT code, 5 runs (300 atoms): 83 to 145 s each on one H200.", "HSE06 relaxations and searches for lower states under strain, in the DFT code, 3 runs (301 atoms): 346 to 451 s each on one H100.", "DD-r²SCAN relaxation and search for lower states of the perfect supercell, in the DFT code (300 atoms): 58 s on one H200.", "DD-r²SCAN relaxation and search for lower states, in the DFT code, 3 runs (301 atoms): 63 to 99 s each on one H100.", "r²SCAN relaxation and search for lower states of the perfect supercell, in the DFT code (300 atoms): 103 s on 32 vCPUs (AMD EPYC).", "r²SCAN relaxation and search for lower states, in the DFT code, 3 runs (301 atoms): 315 to 347 s each on 32 vCPUs (AMD EPYC 9755)."]}